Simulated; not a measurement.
{"series": "A film of polar (Pca2₁) Hf₀.₅Zr₀.₅O₂ (001), 8 cation planes thick, at the polar bulk's lattice, between O-ended IrO₂(100) electrodes, polarised upwards, with one O moved from the film's outermost layer into the electrode", "what_changes": "the defect's depth, from the bottom", "about": "These values are gathered from the members' own records, and the series may have further members that aren't given here. A pair of members is compared in the methods that have both. The methods disagree on it if two put it in opposite orders, each by more than any stated margin, and it's otherwise too close to tell if one is within that margin. Signs are counted likewise. A percentage is null where the mean size is within the margin. Agreement between methods doesn't show that they're right.", "quantities": [{"quantity": "the energy to make the defect, in eV", "methods_and_checks": ["Each is a shorted, periodic stack at 0 K, relaxed in r²SCAN+rVV10 in VASP from one domain, with interfaces that the learned potential PET-MAD proposed. The other methods are single points on that structure. The electrodes are strained onto the film, by amounts and in cells that can differ between members. An alloy is one ordered arrangement. A stack with an electrode of pure Fe, Co or Ni has collinear spin, and any other has no spin, even if it's magnetic. A defect can trade electrons with the electrodes, and a charged one is then a sheet of charge, which can cost more than a dilute one would. Against measurements of which electrode takes more oxygen from Hf₀.₅Zr₀.₅O₂, three of four pairs are in the right order, which just misses our mark. TiN rightly comes before RuO₂, Mo and Pt, but W wrongly comes after Pt, by 0.3 eV (9%). Faces of nearly the same energy can have very different barriers, and the search can miss a lower one. Between HfO₂, Hf₀.₅Zr₀.₅O₂ and ZrO₂ on one electrode, beyond the usual shift between those films, 30% of the barriers differed by over 0.25 eV (14% of their mean), and the worst by 2.5 eV, which can reverse the change on switching. So such a difference may come from the face that was found, and not from the film or electrode."], "members": [{"member": "at the bottom face", "note": "There is one in 79 Å², and the emptied site is 1.0 Å above the bottom cation plane and the atom is -5.5 Å above the bottom cation plane. It has doubts on a distorted electrode, large moves of the atoms near its defect and a change in the film itself.", "r²SCAN+rVV10": 5.3, "PBEsol": 5.36, "LDA": 5.55, "RPBE": 5.11}, {"member": "at the top face", "note": "There is one in 79 Å², and the emptied site is 18.9 Å above the bottom cation plane and the atom is 20.8 Å above the bottom cation plane. It has doubts on a distorted electrode.", "r²SCAN+rVV10": 5.3, "PBEsol": 5.12, "LDA": 5.35, "RPBE": 4.72}], "agreement": {"margin": 0.05, "all methods": {"on_each_member's_sign": {"agree": 2, "disagree": 0}, "on_each_pair's_order": {"agree": 0, "disagree": 0, "too_close_to_tell": 1}}, "PBEsol against r²SCAN+rVV10": {"on_each_member's_sign": {"agree": 2, "disagree": 0}, "on_each_pair's_order": {"agree": 0, "disagree": 0, "too_close_to_tell": 1}, "mean_difference": -0.06, "mean_absolute_difference_as_percent_of_the_mean_size": 2.3, "mean_absolute_difference_in_changes_between_members_as_percent_of_their_mean_size": null}, "LDA against r²SCAN+rVV10": {"on_each_member's_sign": {"agree": 2, "disagree": 0}, "on_each_pair's_order": {"agree": 0, "disagree": 0, "too_close_to_tell": 1}, "mean_difference": 0.15, "mean_absolute_difference_as_percent_of_the_mean_size": 2.8, "mean_absolute_difference_in_changes_between_members_as_percent_of_their_mean_size": null}, "RPBE against r²SCAN+rVV10": {"on_each_member's_sign": {"agree": 2, "disagree": 0}, "on_each_pair's_order": {"agree": 0, "disagree": 0, "too_close_to_tell": 1}, "mean_difference": -0.385, "mean_absolute_difference_as_percent_of_the_mean_size": 7.3, "mean_absolute_difference_in_changes_between_members_as_percent_of_their_mean_size": null}}}]}